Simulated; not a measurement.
{"formula": "Ca2Bi2O7", "space_group": "Imma", "property": "infrared spectrum", "method": {"name": "r²SCAN, from the harmonic vibrations at Γ and the Born charges", "program": "dft", "known_error": "In our tests of r²SCAN on 200 measured infrared and Raman lines of 41 crystals, half of the frequencies were within 1.6% and nine in ten within 7%, soft ones worst, but no intensity was compared with a measurement."}, "notes": ["By symmetry, the optical modes are 6Ag + 4B1g + 5B2g + 6B3g, seen in Raman spectra alone; 13B1u + 11B2u + 10B3u, seen in infrared spectra alone; and 8Au, seen in neither.", "The lines are at their harmonic, transverse frequencies, and a negative one is imaginary. Stability away from Γ wasn't calculated. Intensities are areas, averaged over directions and for a mole of the formula as it's written. A relative one has the largest as 100, and is null where symmetry forbids the line. Brackets give the direction of the field that is absorbed. Only the main shares of the kinetic energy are given. A line with no motion named may still stretch bonds.", "The values leave out spin–orbit coupling."], "caution": "Some of these results are doubtful; see the notes after them.", "values": {"infrared_active_lines": 34, "strongest_line_cm-1": null, "as_calculated_for_the_unstable_structure": {"strongest_line_cm-1": 589, "its_intensity_km_per_mol": 1123, "total_intensity_km_per_mol": 8444, "highest_polar_longitudinal_frequency_cm-1": 721, "lines": [{"frequency_cm-1": -75, "symmetry": "B2u (∥ b)", "relative_intensity": 23, "raman_active": false, "kinetic_energy": "O 49%, Ca 49%"}, {"frequency_cm-1": 77, "symmetry": "B1u (∥ c)", "relative_intensity": 6, "raman_active": false, "kinetic_energy": "Ca 85%"}, {"frequency_cm-1": 90, "symmetry": "B3u (∥ a)", "relative_intensity": 0, "raman_active": false, "kinetic_energy": "Ca 94%"}, {"frequency_cm-1": 90, "symmetry": "B2u (∥ b)", "relative_intensity": 1, "raman_active": false, "kinetic_energy": "Bi 73%"}, {"frequency_cm-1": 93, "symmetry": "Au", "relative_intensity": null, "raman_active": false, "kinetic_energy": "Bi 88%"}, {"frequency_cm-1": 98, "symmetry": "B1u (∥ c)", "relative_intensity": 0, "raman_active": false, "kinetic_energy": "Bi 81%"}, {"frequency_cm-1": 100, "symmetry": "B3u (∥ a)", "relative_intensity": 0, "raman_active": false, "kinetic_energy": "Bi 76%"}, {"frequency_cm-1": 108, "symmetry": "B3g", "relative_intensity": null, "raman_active": true, "kinetic_energy": "O 100%"}, {"frequency_cm-1": 108, "symmetry": "Au", "relative_intensity": null, "raman_active": false, "kinetic_energy": "Ca 61%, Bi 33%"}, {"frequency_cm-1": 116, "symmetry": "B3u (∥ a)", "relative_intensity": 0, "raman_active": false, "kinetic_energy": "Bi 56%, Ca 37%"}, {"frequency_cm-1": 119, "symmetry": "B2u (∥ b)", "relative_intensity": 14, "raman_active": false, "kinetic_energy": "Bi 40%, Ca 36%, O 24%"}, {"frequency_cm-1": 120, "symmetry": "B1g", "relative_intensity": null, "raman_active": true, "kinetic_energy": "O 100%"}, {"frequency_cm-1": 125, "symmetry": "B1u (∥ c)", "relative_intensity": 7, "raman_active": false, "kinetic_energy": "Bi 57%, Ca 26%, O 17%"}, {"frequency_cm-1": 138, "symmetry": "Au", "relative_intensity": null, "raman_active": false, "kinetic_energy": "Ca 59%, Bi 35%"}, {"frequency_cm-1": 140, "symmetry": "B1u (∥ c)", "relative_intensity": 35, "raman_active": false, "kinetic_energy": "Ca 56%, Bi 23%, O 22%"}, {"frequency_cm-1": 143, "symmetry": "B3u (∥ a)", "relative_intensity": 4, "raman_active": false, "kinetic_energy": "Ca 55%, Bi 40%"}, {"frequency_cm-1": 146, "symmetry": "B2u (∥ b)", "relative_intensity": 0, "raman_active": false, "kinetic_energy": "Bi 41%, Ca 32%, O 27%"}, {"frequency_cm-1": 159, "symmetry": "B3g", "relative_intensity": null, "raman_active": true, "kinetic_energy": "O 100%"}, {"frequency_cm-1": 177, "symmetry": "B1u (∥ c)", "relative_intensity": 0, "raman_active": false, "kinetic_energy": "Ca 77%"}, {"frequency_cm-1": 183, "symmetry": "B3u (∥ a)", "relative_intensity": 11, "raman_active": false, "kinetic_energy": "Ca 73%, O 18%"}, {"frequency_cm-1": 185, "symmetry": "Au", "relative_intensity": null, "raman_active": false, "kinetic_energy": "Ca 63%, O 26%"}, {"frequency_cm-1": 188, "symmetry": "B1u (∥ c)", "relative_intensity": 0, "raman_active": false, "kinetic_energy": "Bi 61%, O 21%, Ca 18%"}, {"frequency_cm-1": 190, "symmetry": "B2u (∥ b)", "relative_intensity": 65, "raman_active": false, "kinetic_energy": "O 49%, Ca 42%"}, {"frequency_cm-1": 209, "symmetry": "B2u (∥ b)", "relative_intensity": 0, "raman_active": false, "kinetic_energy": "O 49%, Ca 44%"}, {"frequency_cm-1": 226, "symmetry": "B3u (∥ a)", "relative_intensity": 93, "raman_active": false, "kinetic_energy": "O 80%"}, {"frequency_cm-1": 228, "symmetry": "B2g", "relative_intensity": null, "raman_active": true, "kinetic_energy": "O 100%"}, {"frequency_cm-1": 232, "symmetry": "B1u (∥ c)", "relative_intensity": 3, "raman_active": false, "kinetic_energy": "O 46%, Ca 37%, Bi 17%"}, {"frequency_cm-1": 239, "symmetry": "Au", "relative_intensity": null, "raman_active": false, "kinetic_energy": "O 93%"}, {"frequency_cm-1": 265, "symmetry": "Ag", "relative_intensity": null, "raman_active": true, "kinetic_energy": "O 100%"}, {"frequency_cm-1": 274, "symmetry": "B1g", "relative_intensity": null, "raman_active": true, "kinetic_energy": "O 100%"}, {"frequency_cm-1": 291, "symmetry": "Au", "relative_intensity": null, "raman_active": false, "kinetic_energy": "O 92%"}, {"frequency_cm-1": 291, "symmetry": "Ag", "relative_intensity": null, "raman_active": true, "kinetic_energy": "O 100%"}, {"frequency_cm-1": 293, "symmetry": "B1u (∥ c)", "relative_intensity": 11, "raman_active": false, "kinetic_energy": "O 45%, Ca 34%, Bi 21%"}, {"frequency_cm-1": 294, "symmetry": "B2u (∥ b)", "relative_intensity": 3, "raman_active": false, "kinetic_energy": "O 47%, Bi 32%, Ca 21%"}, {"frequency_cm-1": 301, "symmetry": "B3u (∥ a)", "relative_intensity": 0, "raman_active": false, "kinetic_energy": "O 91%"}, {"frequency_cm-1": 308, "symmetry": "B3g", "relative_intensity": null, "raman_active": true, "kinetic_energy": "O 100%"}, {"frequency_cm-1": 325, "symmetry": "B2g", "relative_intensity": null, "raman_active": true, "kinetic_energy": "O 100%"}, {"frequency_cm-1": 343, "symmetry": "B2u (∥ b)", "relative_intensity": 34, "raman_active": false, "kinetic_energy": "O 65%, Ca 29%"}, {"frequency_cm-1": 348, "symmetry": "B1u (∥ c)", "relative_intensity": 11, "raman_active": false, "kinetic_energy": "O 78%"}, {"frequency_cm-1": 352, "symmetry": "B1g", "relative_intensity": null, "raman_active": true, "kinetic_energy": "O 100%"}, {"frequency_cm-1": 372, "symmetry": "B2u (∥ b)", "relative_intensity": 4, "raman_active": false, "kinetic_energy": "O 72%, Ca 18%"}, {"frequency_cm-1": 376, "symmetry": "B3u (∥ a)", "relative_intensity": 79, "raman_active": false, "kinetic_energy": "O 71%, Bi 27%", "motion": "stretches Bi–O"}, {"frequency_cm-1": 377, "symmetry": "Au", "relative_intensity": null, "raman_active": false, "kinetic_energy": "O 72%, Bi 24%"}, {"frequency_cm-1": 388, "symmetry": "B1u (∥ c)", "relative_intensity": 0, "raman_active": false, "kinetic_energy": "O 65%, Ca 21%"}, {"frequency_cm-1": 397, "symmetry": "B2g", "relative_intensity": null, "raman_active": true, "kinetic_energy": "O 100%"}, {"frequency_cm-1": 403, "symmetry": "Ag", "relative_intensity": null, "raman_active": true, "kinetic_energy": "O 100%"}, {"frequency_cm-1": 404, "symmetry": "B1u (∥ c)", "relative_intensity": 63, "raman_active": false, "kinetic_energy": "O 76%, Bi 20%"}, {"frequency_cm-1": 412, "symmetry": "B3g", "relative_intensity": null, "raman_active": true, "kinetic_energy": "O 100%"}, {"frequency_cm-1": 414, "symmetry": "Ag", "relative_intensity": null, "raman_active": true, "kinetic_energy": "O 100%"}, {"frequency_cm-1": 518, "symmetry": "B2u (∥ b)", "relative_intensity": 6, "raman_active": false, "kinetic_energy": "O 92%", "motion": "stretches Bi–O"}, {"frequency_cm-1": 519, "symmetry": "B3g", "relative_intensity": null, "raman_active": true, "kinetic_energy": "O 100%", "motion": "stretches Bi–O"}, {"frequency_cm-1": 530, "symmetry": "B1g", "relative_intensity": null, "raman_active": true, "kinetic_energy": "O 100%", "motion": "stretches Bi–O"}, {"frequency_cm-1": 536, "symmetry": "B2g", "relative_intensity": null, "raman_active": true, "kinetic_energy": "O 100%", "motion": "stretches Bi–O"}, {"frequency_cm-1": 540, "symmetry": "B1u (∥ c)", "relative_intensity": 68, "raman_active": false, "kinetic_energy": "O 93%", "motion": "stretches Bi–O"}, {"frequency_cm-1": 550, "symmetry": "Ag", "relative_intensity": null, "raman_active": true, "kinetic_energy": "O 100%", "motion": "stretches Bi–O"}, {"frequency_cm-1": 589, "symmetry": "B2u (∥ b)", "relative_intensity": 100, "raman_active": false, "kinetic_energy": "O 96%", "motion": "stretches Bi–O"}, {"frequency_cm-1": 619, "symmetry": "B1u (∥ c)", "relative_intensity": 23, "raman_active": false, "kinetic_energy": "O 96%", "motion": "stretches Bi–O"}, {"frequency_cm-1": 627, "symmetry": "B3u (∥ a)", "relative_intensity": 77, "raman_active": false, "kinetic_energy": "O 96%", "motion": "stretches Bi–O"}, {"frequency_cm-1": 645, "symmetry": "Au", "relative_intensity": null, "raman_active": false, "kinetic_energy": "O 97%", "motion": "stretches Bi–O"}, {"frequency_cm-1": 684, "symmetry": "B3g", "relative_intensity": null, "raman_active": true, "kinetic_energy": "O 100%", "motion": "stretches Bi–O"}, {"frequency_cm-1": 707, "symmetry": "Ag", "relative_intensity": null, "raman_active": true, "kinetic_energy": "O 100%", "motion": "stretches Bi–O"}, {"frequency_cm-1": 709, "symmetry": "B3u (∥ a)", "relative_intensity": 5, "raman_active": false, "kinetic_energy": "O 97%", "motion": "stretches Bi–O"}, {"frequency_cm-1": 741, "symmetry": "B2g", "relative_intensity": null, "raman_active": true, "kinetic_energy": "O 100%", "motion": "stretches Bi–O"}]}}, "structure": {"cell": {"a": 7.655, "b": 10.629, "c": 7.642}, "sites": [["Ca", "4a", 0, 0, 0], ["Ca", "4c", 0.25, 0.25, 0.25], ["Bi", "4b", 0, 0, 0.5], ["Bi", "4d", 0.25, 0.25, 0.75], ["O", "4e", 0, 0.25, 0.8531], ["O", "8h", 0, 0.0971, 0.2641], ["O", "16j", 0.2177, 0.1182, 0.5525]], "relaxed_in": "r²SCAN", "starting_structure": "a guess, made by putting other elements into another crystal's structure, and relaxing or resizing it with learned potentials"}, "ground_state": {"method": "r²SCAN", "program": "dft", "energy_above_hull_meV_per_atom": 0, "magnetic_order": "none"}, "notes_on_the_results": {"notes": ["The second strongest line, at 226 cm⁻¹, is 93% as strong as the strongest, so a small error could make them change places. No line or strength counts as a value, since the structure is unstable.", "The Born charges, as means over directions and each element's atoms, are 2.58 for Ca, 5.02 for Bi and −2.17 for O.", "An imaginary frequency means that in r²SCAN the crystal would distort along that vibration. Moving the atoms along the vibration at 75i cm⁻¹ would lower the space group to Ima2.", "The remaining notes are on the crystal's structure and ground state.", "At its size, the gap in r²SCAN is typically 20 to 40% too narrow, by our tests, and can be under half the real one."]}, "run_times": {"this_property": ["r²SCAN DFPT Γ-point phonons, permittivity and Born charges with their ground state (22 atoms, 4×4×4 k-mesh, 4×4×4 k-mesh for the density and further k-points of its own for the field's response): 3.3 min on 16 vCPUs (AMD EPYC)."]}}